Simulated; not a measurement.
{"series": "Ordered monolayers: R = ethyl; bare rutile TiO₂(110); 5.23 molecules per nm²", "what_changes": "the head", "about": "These values are gathered from the members' own records, and the series may have further members that aren't given here. A pair of members is compared in the methods that have both. The methods disagree on it if two put it in opposite orders, each by more than any stated margin, and it's otherwise too close to tell if one is within that margin. Signs are counted likewise. A percentage is null where the mean size is within the margin. Agreement between methods doesn't show that they're right.", "quantities": [{"quantity": "the energy of the equation, per molecule, in eV", "methods_and_checks": ["Plane-wave PAW DFT in VASP 6.6.1, at 0 K with no vibrations. rev-vdW-DF2 relaxed the structures, and r²SCAN+rVV10, optB88-vdW and BEEF-vdW are single points on those. These calculations missed our marks against measured monolayers, as their changes of work function are off by 69 to 87%, mostly too negative, and their energies are unchecked. A second, harder search of 55 random layers found a packing over 0.1 eV lower for 3 of them, by up to 0.3 eV (16%). It moved their changes of work function, which depend strongly on the packing, by about 0.14 eV (12%) on average, and by up to 1.6 eV."], "members": [{"member": "R–COOH → RCOO* + H*", "note": "Not every molecule has a bond to the face, going by distances. Protons moved as it relaxed. In each cell the molecules have given 1 to the face, where by the equation they give 2. The values are of the relaxed structure.", "rev-vdW-DF2": -1.46, "r²SCAN+rVV10": -1.59, "optB88-vdW": -1.63, "BEEF-vdW": -1.1}, {"member": "R–PO(OH)₂ → RPO₃H* + H*", "note": "Not every molecule has a bond to the face, going by distances. A proton has passed between the cell's heads, which hold 0 and 2 acidic H, so the equation gives only their average form.", "rev-vdW-DF2": -1.97, "r²SCAN+rVV10": -2.18, "optB88-vdW": -2.19, "BEEF-vdW": -1.33}, {"member": "R–SH → RS* + H*", "note": "Not every molecule has a bond to the face, going by distances. Protons moved as it relaxed. In each cell the molecules have given 1 to the face, where by the equation they give 2. The values are of the relaxed structure.", "rev-vdW-DF2": -0.76, "r²SCAN+rVV10": -0.84, "optB88-vdW": -0.89}]}, {"quantity": "the change of work function, in eV", "methods_and_checks": ["Plane-wave PAW DFT in VASP 6.6.1, at 0 K with no vibrations. rev-vdW-DF2 relaxed the structures, and r²SCAN+rVV10, optB88-vdW and BEEF-vdW are single points on those. These calculations missed our marks against measured monolayers, as their changes of work function are off by 69 to 87%, mostly too negative, and their energies are unchecked. A second, harder search of 55 random layers found a packing over 0.1 eV lower for 3 of them, by up to 0.3 eV (16%). It moved their changes of work function, which depend strongly on the packing, by about 0.14 eV (12%) on average, and by up to 1.6 eV."], "members": [{"member": "R–COOH → RCOO* + H*", "note": "Not every molecule has a bond to the face, going by distances. Protons moved as it relaxed. In each cell the molecules have given 1 to the face, where by the equation they give 2. The values are of the relaxed structure.", "rev-vdW-DF2": -2.18, "r²SCAN+rVV10": -2.22, "optB88-vdW": -2.17, "BEEF-vdW": -2.09}, {"member": "R–PO(OH)₂ → RPO₃H* + H*", "note": "Not every molecule has a bond to the face, going by distances. A proton has passed between the cell's heads, which hold 0 and 2 acidic H, so the equation gives only their average form.", "rev-vdW-DF2": -0.92, "r²SCAN+rVV10": -0.87, "optB88-vdW": -0.91, "BEEF-vdW": -0.82}, {"member": "R–SH → RS* + H*", "note": "Not every molecule has a bond to the face, going by distances. Protons moved as it relaxed. In each cell the molecules have given 1 to the face, where by the equation they give 2. The values are of the relaxed structure.", "rev-vdW-DF2": -0.32, "r²SCAN+rVV10": -0.18, "optB88-vdW": -0.32, "BEEF-vdW": -0.25}], "agreement": {"margin": 0.3, "all methods": {"on_each_member's_sign": {"agree": 2, "disagree": 0, "too_close_to_tell": 1}, "on_each_pair's_order": {"agree": 3, "disagree": 0}}, "r²SCAN+rVV10 against rev-vdW-DF2": {"on_each_member's_sign": {"agree": 2, "disagree": 0, "too_close_to_tell": 1}, "on_each_pair's_order": {"agree": 3, "disagree": 0}, "mean_difference": 0.05, "mean_absolute_difference_as_percent_of_the_mean_size": 6.7, "mean_absolute_difference_in_changes_between_members_as_percent_of_their_mean_size": 9.7}, "optB88-vdW against rev-vdW-DF2": {"on_each_member's_sign": {"agree": 3, "disagree": 0}, "on_each_pair's_order": {"agree": 3, "disagree": 0}, "mean_difference": 0.00667, "mean_absolute_difference_as_percent_of_the_mean_size": 0.6, "mean_absolute_difference_in_changes_between_members_as_percent_of_their_mean_size": 0.5}, "BEEF-vdW against rev-vdW-DF2": {"on_each_member's_sign": {"agree": 2, "disagree": 0, "too_close_to_tell": 1}, "on_each_pair's_order": {"agree": 3, "disagree": 0}, "mean_difference": 0.0867, "mean_absolute_difference_as_percent_of_the_mean_size": 7.6, "mean_absolute_difference_in_changes_between_members_as_percent_of_their_mean_size": 1.6}}}]}